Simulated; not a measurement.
{"formula": "MgPdTi6S12", "space_group": "C2/m", "property": "Bader charges", "method": {"name": "r²SCAN, with Bader's analysis of the density", "program": "our DFT code", "known_error": "In our tests on over 100 crystals, our DFT code's and VASP's mean charges of an element differed by 0.01 e in the median, and by about 0.3 e at most, in perchlorates, where our DFT code's match a calculation with all the electrons."}, "notes": ["Sites are numbered by element in the order of the structure's list, and are given only where an element's atoms differ by 0.05 e or more.", "A Bader charge is not an oxidation state: in a salt it's usually smaller, and in an alloy it also counts how the atoms share the space.", "Our own script averages the atoms' charges, and gives any maximum of the density on a bond between two like atoms of a non-metal or metalloid to those atoms.", "Electrons between the atoms, as in an electride, count as an atom's unless the density has a maximum there."], "structure": {"cell": {"a": 13.51, "b": 10.269, "c": 5.938, "beta": 115.98}, "sites": [["Mg", "2a", 0, 0, 0], ["Pd", "2d", 0, 0.5, 0.5], ["Ti", "4i", 0.26, 0, 0.2549], ["Ti", "8j", 0.2467, 0.3337, 0.2539], ["S", "4i", 0.135, 0, 0.4641], ["S", "4i", 0.3709, 0, 0.0285], ["S", "8j", 0.1294, 0.3294, 0.4623], ["S", "8j", 0.1352, 0.1649, 0.967]], "relaxed_in": "r²SCAN", "starting_structure": "a guess, made by putting other elements into another crystal's structure, and relaxing or resizing it with learned potentials"}, "values": {"mean_charges_e": {"Mg": 1.71, "Pd": 0.35, "Ti": 1.79, "S": -1.07}, "charges_of_unlike_sites_e": {"S1": -1.16, "S2": -0.97, "S3": -0.98, "S4": -1.15}, "mean_basin_volumes_Å3": {"Mg": 5.6, "Pd": 16.4, "Ti": 8.9, "S": 24.6}}, "ground_state": {"method": "r²SCAN", "program": "our DFT code", "energy_above_hull_meV_per_atom": 5, "magnetic_order": "none"}, "run_times": {"this_property": ["Our DFT code, r²SCAN single point with Bader charges (20 atoms, 576 k-points): 39 s on 16 vCPUs (AMD EPYC)."]}}